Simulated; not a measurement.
{"series": "Ordered monolayers: R–SH → RS* + ½ H₂; bare Cu(110); 4.46 molecules per nm²", "what_changes": "the tail", "about": "These values are gathered from the members' own records, and the series may have further members that aren't given here. A pair of members is compared in the methods that have both. The methods disagree on it if two put it in opposite orders, each by more than any stated margin, and it's otherwise too close to tell if one is within that margin. Signs are counted likewise. A percentage is null where the mean size is within the margin. Agreement between methods doesn't show that they're right.", "quantities": [{"quantity": "the energy of the equation, per molecule, in eV", "methods_and_checks": ["Plane-wave PAW DFT in VASP 6.6.1, at 0 K with no vibrations. rev-vdW-DF2 relaxed the structures, and r²SCAN+rVV10, optB88-vdW and BEEF-vdW are single points on those. This slab is thin: in single points with six more planes, two layers bound about 0.05 eV (2 to 5%) more weakly, and their changes of work function were up to 0.1 eV more negative, which is a third of the smaller. These calculations missed our marks against measured monolayers, as their changes of work function are off by 69 to 87%, mostly too negative, and their energies are unchecked. A second, harder search of 55 random layers found a packing over 0.1 eV lower for 3 of them, by up to 0.3 eV (16%). It moved their changes of work function, which depend strongly on the packing, by about 0.14 eV (12%) on average, and by up to 1.6 eV."], "members": [{"member": "R = butyl", "rev-vdW-DF2": -1.79, "r²SCAN+rVV10": -2.03, "optB88-vdW": -1.92, "BEEF-vdW": -1.37}, {"member": "R = phenyl", "rev-vdW-DF2": -1.69, "r²SCAN+rVV10": -1.94, "optB88-vdW": -1.83, "BEEF-vdW": -1.28}, {"member": "R = octyl", "rev-vdW-DF2": -2.07, "r²SCAN+rVV10": -2.33, "optB88-vdW": -2.35, "BEEF-vdW": -1.52}, {"member": "R = dodecyl", "rev-vdW-DF2": -2.4, "r²SCAN+rVV10": -2.68, "optB88-vdW": -2.81, "BEEF-vdW": -1.72}, {"member": "R = octadecyl", "rev-vdW-DF2": -2.93, "r²SCAN+rVV10": -3.22, "optB88-vdW": -3.57, "BEEF-vdW": -2.08}], "agreement": {"margin": 0.1, "all methods": {"on_each_member's_sign": {"agree": 5, "disagree": 0}, "on_each_pair's_order": {"agree": 9, "disagree": 0, "too_close_to_tell": 1}}, "r²SCAN+rVV10 against rev-vdW-DF2": {"on_each_member's_sign": {"agree": 5, "disagree": 0}, "on_each_pair's_order": {"agree": 9, "disagree": 0, "too_close_to_tell": 1}, "mean_difference": -0.264, "mean_absolute_difference_as_percent_of_the_mean_size": 12.1, "mean_absolute_difference_in_changes_between_members_as_percent_of_their_mean_size": 4.2}, "optB88-vdW against rev-vdW-DF2": {"on_each_member's_sign": {"agree": 5, "disagree": 0}, "on_each_pair's_order": {"agree": 9, "disagree": 0, "too_close_to_tell": 1}, "mean_difference": -0.32, "mean_absolute_difference_as_percent_of_the_mean_size": 14.7, "mean_absolute_difference_in_changes_between_members_as_percent_of_their_mean_size": 41.7}, "BEEF-vdW against rev-vdW-DF2": {"on_each_member's_sign": {"agree": 5, "disagree": 0}, "on_each_pair's_order": {"agree": 9, "disagree": 0, "too_close_to_tell": 1}, "mean_difference": 0.582, "mean_absolute_difference_as_percent_of_the_mean_size": 26.7, "mean_absolute_difference_in_changes_between_members_as_percent_of_their_mean_size": 36.9}}}, {"quantity": "the change of work function, in eV", "methods_and_checks": ["Plane-wave PAW DFT in VASP 6.6.1, at 0 K with no vibrations. rev-vdW-DF2 relaxed the structures, and r²SCAN+rVV10, optB88-vdW and BEEF-vdW are single points on those. This slab is thin: in single points with six more planes, two layers bound about 0.05 eV (2 to 5%) more weakly, and their changes of work function were up to 0.1 eV more negative, which is a third of the smaller. These calculations missed our marks against measured monolayers, as their changes of work function are off by 69 to 87%, mostly too negative, and their energies are unchecked. A second, harder search of 55 random layers found a packing over 0.1 eV lower for 3 of them, by up to 0.3 eV (16%). It moved their changes of work function, which depend strongly on the packing, by about 0.14 eV (12%) on average, and by up to 1.6 eV."], "members": [{"member": "R = butyl", "rev-vdW-DF2": -0.47, "r²SCAN+rVV10": -0.39, "optB88-vdW": -0.42, "BEEF-vdW": -0.3}, {"member": "R = phenyl", "rev-vdW-DF2": -0.69, "r²SCAN+rVV10": -0.63, "optB88-vdW": -0.65, "BEEF-vdW": -0.49}, {"member": "R = octyl", "rev-vdW-DF2": -0.65, "r²SCAN+rVV10": -0.6, "optB88-vdW": -0.64, "BEEF-vdW": -0.49}, {"member": "R = dodecyl", "rev-vdW-DF2": -0.73, "r²SCAN+rVV10": -0.69, "optB88-vdW": -0.72, "BEEF-vdW": -0.57}, {"member": "R = octadecyl", "rev-vdW-DF2": -0.66, "r²SCAN+rVV10": -0.6, "optB88-vdW": -0.63, "BEEF-vdW": -0.49}], "agreement": {"margin": 0.3, "all methods": {"on_each_member's_sign": {"agree": 4, "disagree": 0, "too_close_to_tell": 1}, "on_each_pair's_order": {"agree": 0, "disagree": 0, "too_close_to_tell": 10}}, "r²SCAN+rVV10 against rev-vdW-DF2": {"on_each_member's_sign": {"agree": 5, "disagree": 0}, "on_each_pair's_order": {"agree": 0, "disagree": 0, "too_close_to_tell": 10}, "mean_difference": 0.058, "mean_absolute_difference_as_percent_of_the_mean_size": 9.1, "mean_absolute_difference_in_changes_between_members_as_percent_of_their_mean_size": null}, "optB88-vdW against rev-vdW-DF2": {"on_each_member's_sign": {"agree": 5, "disagree": 0}, "on_each_pair's_order": {"agree": 0, "disagree": 0, "too_close_to_tell": 10}, "mean_difference": 0.028, "mean_absolute_difference_as_percent_of_the_mean_size": 4.4, "mean_absolute_difference_in_changes_between_members_as_percent_of_their_mean_size": null}, "BEEF-vdW against rev-vdW-DF2": {"on_each_member's_sign": {"agree": 4, "disagree": 0, "too_close_to_tell": 1}, "on_each_pair's_order": {"agree": 0, "disagree": 0, "too_close_to_tell": 10}, "mean_difference": 0.172, "mean_absolute_difference_as_percent_of_the_mean_size": 26.9, "mean_absolute_difference_in_changes_between_members_as_percent_of_their_mean_size": null}}}]}